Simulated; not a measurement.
{"formula": "CaMnCuAs2", "space_group": "I-4m2", "property": "Bader charges", "method": {"name": "r²SCAN, with Bader's analysis of the density", "program": "our DFT code", "known_error": "In our tests on over 100 crystals, our DFT code's and VASP's mean charges of an element differed by 0.01 e in the median, and by about 0.3 e at most, in perchlorates, where our DFT code's match a calculation with all the electrons."}, "notes": ["A Bader charge is not an oxidation state: in a salt it's usually smaller, and in an alloy it also counts how the atoms share the space.", "Our own script averages the atoms' charges, and gives any maximum of the density on a bond between two like atoms of a non-metal or metalloid to those atoms.", "Electrons between the atoms, as in an electride, count as an atom's unless the density has a maximum there.", "The remaining notes are on the crystal's structure and ground state.", "r²SCAN can give a metal moments that are too large, or that the real one lacks, and can choose the wrong order."], "values": {"mean_charges_e": {"Ca": 1.47, "Mn": 0.81, "Cu": 0.07, "As": -1.17}, "mean_basin_volumes_Å3": {"Ca": 14.6, "Mn": 12.8, "Cu": 14.3, "As": 27.2}}, "structure": {"cell": {"a": 3.969, "c": 12.193}, "sites": [["Ca", "2a", 0, 0, 0], ["Mn", "2c", 0, 0.5, 0.25], ["Cu", "2d", 0, 0.5, 0.75], ["As", "4e", 0, 0, 0.3723]], "relaxed_in": "r²SCAN", "starting_structure": "a guess, made by putting other elements into a known structure and scaling its cell"}, "ground_state": {"method": "r²SCAN", "program": "our DFT code", "energy_above_hull_meV_per_atom": 62, "magnetic_order": "ferromagnetic"}, "run_times": {"this_property": ["Our DFT code, r²SCAN single point with Bader charges (5 atoms, 972 k-points, spin-polarised): 69 s on 4 vCPUs (AMD EPYC)."]}}